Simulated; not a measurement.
{"property": "nucleation of a metal on a surface: a small cluster, flat against heaped", "metal": "Pd", "atoms": 2, "substrate": "monolayer MoTe₂", "series": ["Pd clusters on monolayer MoTe₂, by the number of atoms", "Clusters of 2 atoms on monolayer MoTe₂, by the metal", "Clusters of 2 Pd atoms, by the substrate"], "slab": "It's one free-standing layer. Its cell has 48 atoms.", "method": "Plane-wave PAW DFT, with a dipole correction, a 2×2 k-mesh and 0.03 eV of Gaussian smearing, from which the energies are extrapolated to none. r²SCAN+rVV10 (cutoff 450 eV) chose the structures. PBEsol (420 eV) and rev-vdW-DF2 (420 eV) relaxed those again wherever they give a value, with no wider search. Each of these has its own lattice constant. HSE06+D3(BJ) (420 eV) gives single points on r²SCAN+rVV10's structures. In the DFT code each final energy had a search for lower electronic states with collinear spins, which doesn't try every magnetic order. There is no spin–orbit, zero-point or thermal term, and no vibrations were calculated. The free atom is in each method's lowest state, which needn't be the real atom's.", "search": "The learned potentials PET-MAD-S v1.6.0 and PET-OMat-S v1.0.0 (with D3) and a third one relaxed 350 random, grown and altered starts, and any that split or came within 4.3 Å of its periodic image was dropped. r²SCAN+rVV10 at 450 eV on a 1×1 k-mesh shifted off Γ began to relax 7 of their low structures, and went on with 4, of which 2 had the full settings. A potential also chose some of the relaxations' steps, but every structure here ends on DFT's own forces (at most 0.06 eV/Å, or 0.08 in the other relaxed methods).", "definitions": "A cluster is heaped if an atom sits on top of others, or stands over 1.2 Å above one and clearly further from the slab, so an upright one counts. Any other is called flat, and can be tilted, puckered or even three-dimensional. Either may be a saddle. One under which a bond of the slab has parted counts apart, as reacted. Reactions, alloying and defects weren't searched for. But for their difference, the energies are of the lower of flat and heaped, and a positive binding is a gain.", "known_errors": "This method missed our own marks against measurements. In r²SCAN+rVV10, dimers' binding on metals had a median error of 47% (0.09 eV; always guessing the measured median gives 34%), too strong in 6 of 14, with the right sign in 10 of 11 changes over 0.1 eV. Lone atoms' binding, nearly all on metals, had a median error of 26% (0.53 eV; always guessing the measured median gives 15%), too strong in 21 of 26, with the right sign in 48 of 62 changes over 0.1 eV. Whether the flat cluster of six is the lower gave the observed wetting in 50 of 59 pairs, and wrongly said 'wets' in 9 and 'does not wet' in 0, while guessing that metals alone are wetted gets 50. No nitride, silica or passivated face was among these. A search of twice the effort from another seed, on 25 random pairs of this sort, ended over 0.1 eV lower for 8 of 129 structures and as much higher for 1 (by at most 1.2 eV, or 11% of that one's binding against free atoms). It found 6 forms that the first hadn't, and missed 3. With a denser mesh (and a metal one layer thicker) or a wider sheet, the binding per atom of 12 clusters of four against free atoms moved by at most 0.09 eV (2%). Heaped less flat moved by at most 0.11 eV (10% of its mean size), but for one case whose new search missed the lowest heap, by 2.0 eV.", "doubts": ["Bulk Pd is magnetic in r²SCAN+rVV10, which the real metal isn't."], "energies_eV": {"binding per atom, against lone adatoms": {"r²SCAN+rVV10": -0.09, "PBEsol": -0.09, "rev-vdW-DF2": -0.07, "HSE06+D3(BJ)": -0.14}, "binding of the last atom, against a lone adatom": {"r²SCAN+rVV10": -0.19, "PBEsol": -0.19, "rev-vdW-DF2": -0.13, "HSE06+D3(BJ)": -0.28}, "energy per atom over the bulk metal": {"r²SCAN+rVV10": 1.67, "PBEsol": 1.59, "rev-vdW-DF2": 1.57}, "binding per atom, against free atoms": {"r²SCAN+rVV10": 2.77, "PBEsol": 2.86, "rev-vdW-DF2": 2.46, "HSE06+D3(BJ)": 2.5}}, "agreement_on_the_sign": {"binding per atom, against lone adatoms": "all 4 methods agree"}, "forms_not_found": {"heaped": "Of the heaped structures that r²SCAN+rVV10 followed, 1 became flat."}, "structures_in_r²SCAN+rVV10": {"surface_cell_ang": [[14.16, 0.0], [7.08, 12.26]], "flat": {"shape": "a line", "raised_atoms": 0, "distances_between_neighbours_ang": [2.62], "each_atom's_nearest_in_the_slab_ang": ["Te 2.50, Te 2.59, Te 2.59", "Te 2.55, Te 2.77, Te 2.91"], "heights_over_the_clean_slab's_highest_atom_but_H_ang": [1.36, 1.81], "largest_move_of_a_slab_atom_but_H_ang": 0.25, "bader_charge_e": -0.3, "atoms'_Hirshfeld_moments_muB": [0.0, 0.0], "moment_of_the_cell_muB": 0.0, "highest_filled_and_lowest_empty_level_on_the_mesh_from_the_vacuum_eV": [-4.97, -3.78], "binding_within_the_cluster_lifted_off_and_frozen_eV": 1.45, "binding_of_that_frozen_cluster_to_the_slab_eV": 4.09, "distance_to_its_periodic_image_ang": 11.9, "atoms_from_its_middle_ang": ["Pd -1.09 0.69 -0.23", "Pd 1.09 -0.69 0.23"], "nearest_slab_atoms_ang": ["Te -2.92 1.75 -1.56", "Te 2.66 -1.47 -1.62", "Te 0.96 1.65 -1.49", "Te -0.90 -1.56 -1.49", "Mo -0.96 0.61 -3.24"]}}, "states_in_HSE06+D3(BJ)": {"flat": {"moment_of_the_cell_muB": 0.0, "highest_filled_and_lowest_empty_level_on_the_mesh_from_the_vacuum_eV": [-5.18, -3.56]}, "clean slab": {"band_edges_from_the_vacuum_on_a_3x3_mesh_through_Gamma_eV": [-5.21, -3.7]}}, "lone_adatom": {"binding_against_the_free_atom_eV": {"r²SCAN+rVV10": 2.87, "PBEsol": 2.95, "rev-vdW-DF2": 2.52, "HSE06+D3(BJ)": 2.64}, "in_r²SCAN+rVV10": {"each_atom's_nearest_in_the_slab_ang": ["Te 2.54, Te 2.54, Te 2.54"], "heights_over_the_clean_slab's_highest_atom_but_H_ang": [1.3], "largest_move_of_a_slab_atom_but_H_ang": 0.18, "bader_charge_e": -0.18, "atoms'_Hirshfeld_moments_muB": [0.0], "moment_of_the_cell_muB": 0.0, "highest_filled_and_lowest_empty_level_on_the_mesh_from_the_vacuum_eV": [-5.05, -3.69]}}, "free_atom's_unpaired_electrons": {"r²SCAN+rVV10": 0.0, "PBEsol": 0.0, "rev-vdW-DF2": 0.0, "HSE06+D3(BJ)": 0.0}, "bulk_metal_cohesive_energy_eV": {"r²SCAN+rVV10": 4.44, "PBEsol": 4.44, "rev-vdW-DF2": 4.02}, "clean_slab_in_r²SCAN+rVV10": {"band_edges_from_the_vacuum_on_a_3x3_mesh_through_Gamma_eV": [-5.07, -3.9]}, "run_times": ["relaxations with a learned potential, and not DFT, 5 runs (49 to 50 atoms): 1 to 13 s each on one shared H100.", "search for a cluster's structures on the learned potential PET-MAD-S v1.6.0, 2 runs (49 to 50 atoms): 62 to 184 s each on 8 vCPUs (AMD EPYC, Intel Xeon).", "search for a cluster's structures on the learned potential PET-OMat-S v1.0.0, 2 runs (49 to 50 atoms): 81 to 167 s each on 8 vCPUs (AMD EPYC).", "r²SCAN+rVV10 points of a first look at a cluster, in the DFT code, 5 runs (49 to 50 atoms): 11 to 14 s each on one H100.", "r²SCAN+rVV10 points of a first look at a cluster (first steps chosen on PET-MAD-S v1.6.0, corrected to them), in the DFT code, 6 runs (49 to 50 atoms): 18 to 26 s each on one H100.", "r²SCAN+rVV10 points of a first look at a cluster (first steps chosen on PET-OMat-S v1.0.0, corrected to them), in the DFT code, 2 runs (49 to 50 atoms): 17 to 23 s each on one H100.", "r²SCAN+rVV10 points that relax a cluster, in the DFT code, 2 runs (49 to 50 atoms): 11 s each on one H100.", "r²SCAN+rVV10 points that relax a cluster (first steps chosen on PET-OMat-S v1.0.0, corrected to them), in the DFT code (50 atoms): 16 s on one H100.", "r²SCAN+rVV10 points that relax a cluster (first steps chosen on PET-MAD-S v1.6.0, corrected to them), in the DFT code (50 atoms): 43 s on one H100.", "r²SCAN+rVV10 points that relax a cluster, with the search for lower states (first steps chosen on PET-MAD-S v1.6.0, corrected to them), in the DFT code (50 atoms): 45 s on one H100.", "r²SCAN+rVV10 points that relax a cluster, with the search for lower states (first steps chosen on PET-OMat-S v1.0.0, corrected to them), in the DFT code (50 atoms): 30 s on one H100.", "PBEsol points that relax a cluster, with the search for lower states (first steps chosen on PET-OMat-S v1.0.0, corrected to them), in the DFT code (50 atoms): 21 s on one H100.", "rev-vdW-DF2 points that relax a cluster, with the search for lower states (first steps chosen on PET-OMat-S v1.0.0, corrected to them), in the DFT code (50 atoms): 25 s on one H100.", "HSE06+D3(BJ) single point of a cluster on its slab, with the search for lower states, in the DFT code, 2 runs (49 to 50 atoms): 56 to 60 s each on one H100.", "r²SCAN+rVV10 single points of a cluster lifted off its slab, with the search for lower states, in the DFT code (2 atoms): 9 s on one H100.", "r²SCAN+rVV10 scan of a sheet's lattice constant in the DFT code (3 atoms): 17 s on 8 vCPUs (AMD EPYC).", "r²SCAN+rVV10 relaxation of a clean slab (48 atoms): 267 s on 16 vCPUs (AMD EPYC).", "test of whether clusters break a slab's bonds, on the learned potential PET-MAD-S v1.6.0 (52 atoms): 52 s on 4 vCPUs (Intel Xeon).", "test of whether clusters break a slab's bonds, on the learned potential PET-OMat-S v1.0.0 (52 atoms): 60 s on 4 vCPUs (Intel Xeon).", "drawing of a cluster's random starts, 14 runs (49 to 54 atoms): 2 to 4 s each on 4 vCPUs (AMD EPYC, Intel Xeon).", "r²SCAN+rVV10 points that relax a cluster, with the search for lower states, in the DFT code (49 atoms): 22 s on one H100.", "PBEsol scan of a sheet's lattice constant in the DFT code (3 atoms): 17 s on 8 vCPUs (AMD EPYC).", "PBEsol relaxation of a clean slab, 2 runs (48 atoms): 13 to 83 s each on 16 vCPUs (AMD EPYC).", "PBEsol points that relax a cluster, with the search for lower states, in the DFT code (49 atoms): 14 s on one H100.", "rev-vdW-DF2 scan of a sheet's lattice constant in the DFT code (3 atoms): 22 s on 8 vCPUs (AMD EPYC).", "rev-vdW-DF2 relaxation of a clean slab, 2 runs (48 atoms): 18 to 296 s each on 16 vCPUs (AMD EPYC, Intel Xeon).", "rev-vdW-DF2 points that relax a cluster, with the search for lower states, in the DFT code (49 atoms): 26 s on one H100.", "r²SCAN+rVV10 single point of a clean slab, with the search for lower states, in the DFT code (48 atoms): 233 s on 16 vCPUs (AMD EPYC).", "r²SCAN+rVV10 states of a free atom in the DFT code (1 atoms): 108 s on 8 vCPUs (AMD EPYC).", "r²SCAN+rVV10 relaxation of a bulk metal in the DFT code (1 atoms): 9 s on 8 vCPUs (AMD EPYC).", "r²SCAN+rVV10 single point of a clean slab, for its band edges, in the DFT code (48 atoms): 7 s on one H200.", "PBEsol single point of a clean slab, with the search for lower states, in the DFT code (48 atoms): 52 s on 16 vCPUs (AMD EPYC).", "PBEsol states of a free atom in the DFT code (1 atoms): 14 s on 8 vCPUs (AMD EPYC).", "PBEsol relaxation of a bulk metal in the DFT code (1 atoms): 7 s on 8 vCPUs (AMD EPYC).", "rev-vdW-DF2 single point of a clean slab, with the search for lower states, in the DFT code (48 atoms): 66 s on 16 vCPUs (AMD EPYC).", "rev-vdW-DF2 states of a free atom in the DFT code (1 atoms): 28 s on 8 vCPUs (AMD EPYC).", "rev-vdW-DF2 relaxation of a bulk metal in the DFT code (1 atoms): 9 s on 8 vCPUs (AMD EPYC).", "HSE06+D3(BJ) single point of a clean slab, with the search for lower states, in the DFT code (48 atoms): 43 s on one H200.", "HSE06+D3(BJ) states of a free atom in the DFT code (1 atoms): 29 s on 8 vCPUs (AMD EPYC).", "HSE06+D3(BJ) single point of a clean slab, for its band edges, in the DFT code (48 atoms): 14 s on one H200."]}